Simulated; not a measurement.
{"material": "Cm B₄C(010) on Fm-3m PbSe(100)", "family": "junctions of semiconductors and insulators", "design": {"substrate": "PbSe", "film": "B4C", "fit": 1}, "method": "One abrupt interface between two stoichiometric slabs in vacuum, at 0 K, with the film strained to the substrate. Indices are on the axes of each space group's standard setting. Each crystal was relaxed beforehand in r²SCAN+rVV10 in VASP. The learned potential PET-MAD ranked its faces and endings, and with D3 chose the arrangement, and but for magnetic metals and some other magnets set the film's thinning and inner displacements and each slab's far face, which DFT holds as they are. r²SCAN+rVV10 in our DFT code (PAW, 480 eV, dipole correction) relaxed up to 6 Å on each side of the interface, and the same atoms of each slab alone, for up to three pairs of endings. The values are those of the pair with the highest work of separation less the cost of its two cuts, which is the potential's less what the bare slabs gain in DFT. That pair's bare film is then compared, by its shape, with a table, made once beforehand, of the substrates that this library's calculations relaxed for the same cut of its face. Here the most like of them lies clearly above the lowest in a cell that tiles this one, of those with no more paired anions. So the film is also started from that lowest slab, strained to fit, and relaxed and run in the same way as the search's. It ends 0.18 J/m² lower, so the work of separation, the film's bare levels and the dipole are that film's. The field that carries the film's band edges to the interface in the joined cell is still fitted with the search's own film. Band edges are those of the unstrained bulk crystals in HSE06, plus any spin–orbit shift, lined up by the atoms' potentials in each slab's middle, and followed to the interface along any field there. The spin–orbit shifts of PbSe are HSE06's own, on that build. They're how far the whole zone's edges move, against the mean potential, when the coupling is turned on.", "check_against_measurements": {"summary": "The valence offsets were compared with published measurements on 103 pairs, whatever face was measured, and the conduction offsets on 40, many of them derived from measured gaps. They were 0.91 and 0.93 eV off (root mean square). Half of the valence offsets were within 0.38 eV, but 19 missed by over 1 eV, and the worst by 3.9 eV. Sorted afterwards, those with a face that is said to be made neutral by a partly filled plane, or with a warning of a field, did no better than predicting no change, and those with a gap of over 6 eV were about 1.2 eV off. The work and the dipole are unchecked. About a fifth of the library was added after this comparison: most of its magnets, ordered alloys and semimetals, every crystal of over 24 atoms, and those with Pr, Nd or a noble gas.", "properties": {"valence offset": {"bar": "missed, with a mean error in a change of 0.92 eV, against a bar of 0.35 and 1.76 for predicting no change", "least_change_taken_as_resolved": "0.95 eV"}, "conduction offset": {"bar": "missed, with a mean error in a change of 0.70 eV, against a bar of 0.35 and 1.42 for predicting no change", "least_change_taken_as_resolved": "0.95 eV"}}}, "known_limit": "Our DFT code often warns that a k-mesh, which is shifted off Γ, lacks the crystal's symmetry. For 107 bulk crystals with that warning, the HSE06 gaps were within 0.1 eV of VASP's. Its effect on the slabs is untested.", "warnings": ["B₄C is a small ordered cell, which stands for a crystal whose mixed atoms are usually disordered. Its gap and band edges may differ from a random one's by a few tenths of an eV.", "Real boron carbide's gap is much narrower than any ordered cell's.", "Nothing tests how far the two crystals would react in time, or whether this interface could be grown. Other faces, endings or oxygen contents can give very different values."], "caution": "Some of these results are doubtful; see the notes after them.", "substrate": {"formula": "PbSe", "space_group": "Fm-3m", "lattice_lengths_A": [6.145, 6.145, 6.145], "face": "(100)", "cells_in_the_ending": 1, "outer_planes_before_relaxing": "PbSe, PbSe at 3.1 Å", "on_the_relaxed_bare_face": "each element's outermost atom lies at a depth of 0.0 Å for Se and 0.0 Å for Pb", "hse06_gap_eV": 0.15, "r2scan_rvv10_gap_without_spin_orbit_coupling_eV": 0.57, "spin_orbit_coupling_included": true, "bare_ionisation_energy_eV": 4.46, "bare_electron_affinity_eV": 4.3}, "film": {"formula": "B4C", "space_group": "Cm", "lattice_lengths_A": [8.747, 5.592, 5.041], "face": "(010)", "cells_in_the_ending": 1, "outer_planes_before_relaxing": "B₂, B₂ at 0.5 Å, B₄C₃ at 1.4 Å, B₂ at 2.3 Å", "on_the_relaxed_bare_face": "each element's outermost atom lies at a depth of 0.0 Å for B and 1.3 Å for C", "note": "The lattice lengths are the unstrained crystal's, and the bare levels the strained film's.", "hse06_gap_eV": 3.78, "r2scan_rvv10_gap_without_spin_orbit_coupling_eV": 3.19, "spin_orbit_coupling_included": false, "bare_ionisation_energy_eV": 6.42, "bare_electron_affinity_eV": 2.63}, "fit": "2 cells of B₄C(010) on 4 of PbSe(100), with [100] along [011], in 75.5 Å² and 244 atoms; the film is strained by +1.6% and −3.9% in the plane and +0.1% along its normal", "values": {"valence_offset_eV": -1.36, "conduction_offset_eV": 2.27, "work_of_separation_J_per_m2": 2.0, "shortest_distance_across_A": 2.01, "interface_dipole_eV": 0.6, "alignment": "straddling (type I), with the lower conduction edge in PbSe and the higher valence edge in PbSe"}, "standard_errors": {}, "definitions": {"valence_offset_eV": "The film's valence edge less the substrate's.", "conduction_offset_eV": "The film's conduction edge less the substrate's.", "work_of_separation_J_per_m2": "The energy to part the interface into two relaxed slabs, with the film still strained.", "shortest_distance_across_A": "The shortest distance between an atom of the substrate and one of the film.", "interface_dipole_eV": "How far joining raises the film's levels against the substrate's, from where a common vacuum level puts them."}, "search": ["the learned potential PET-MAD, with D3's dispersion, relaxed 32 placings of 2 pairs of endings, and has a work of separation of 2.22 J/m² for this one, against its own bare slabs", "PbSe ends, before relaxing and in one cell of its face, in PbSe, PbSe at 3.1 Å", "B₄C ends, before relaxing and in one cell of its face, in B₂, B₂ at 0.5 Å, B₄C₃ at 1.4 Å, B₂ at 2.3 Å"], "other_endings": ["with B₄C ending in B, B₂ at 0.5 Å, B at 1.0 Å, B₄C₃ at 1.9 Å (the cut goes through a plane of B₂, and leaves it partly filled, with B), the search's own cells rank 1.31 J/m² behind in the same DFT, and that pair was taken no further"], "bonding": "shortest distance across 2.01 Å (B–Se, the film's atom first); contacts within 1.17 times their covalent radii and 0.7 Å of both atoms' shortest: B–Se 6.6 per nm² at 2.01–2.07 Å, C–Pb 1.3 per nm² at 2.28 Å, B–Pb 6.6 per nm² at 2.36–2.66 Å", "structure": {"cell_A": [[-8.69, 0.0, 0.0], [-4.345, -8.69, 0.0], [0.0, 0.0, 53.76]], "symbols": "Pb Se Pb Se Pb Se Pb Se Pb Se Pb Se Pb Se Pb Se Pb Se Pb Se Pb Se Pb Se Pb Se Pb Se Pb Se Pb Se Pb Se Pb Se Pb Se Pb Se Pb Se Pb Se Pb Se Pb Se Pb Se Pb Se Pb Se Pb Se Pb Se Pb Se Pb Se Pb Se B B B B B B B B C C C B B B B B B B B B B B B C C C B B B B B B B B B B B B C C C B B B B B B B B B B B B C C C B B B B B B B B B B B B C C C B B B B B B B B B B B B C C C B B B B B B B B B B B B C C C B B B B B B B B B B B B C C C B B B B B B B B B B B B C C C B B B B B B B B B B B B C C C B B B B B B B B B B B B C C C B B B B B B B B B B B B C C C B B B B", "substrate_atoms": 64, "positions_from_the_learned_potential_A": [[-6.52, -2.17, 6.93], [-8.69, -4.35, 6.91], [-8.69, -4.35, 9.81], [-6.52, -2.18, 9.82], [-6.52, -2.17, 13.02], [-8.69, -4.35, 13.02], [-8.69, -4.35, 16.09], [-6.52, -2.17, 16.09], [-6.52, -2.17, 19.16], [-8.69, -4.35, 19.16], [-8.69, -4.35, 22.24], [-6.52, -2.17, 22.24], [-6.49, -2.11, 25.21], [-8.71, -4.34, 25.25], [-8.98, -2.99, 28.42], [-5.74, -1.54, 29.57], [-2.18, -2.17, 6.93], [-4.35, -4.35, 6.91], [-4.35, -4.35, 9.81], [-2.18, -2.18, 9.82], [-2.17, -2.17, 13.02], [-4.35, -4.35, 13.02], [-4.35, -4.35, 16.09], [-2.17, -2.17, 16.09], [-2.17, -2.17, 19.16], [-4.35, -4.35, 19.16], [-4.35, -4.35, 22.24], [-2.17, -2.17, 22.24], [-2.15, -2.1, 25.19], [-4.36, -4.35, 25.18], [-4.13, -5.11, 29.96], [-3.07, -2.83, 28.29], [-6.52, -6.52, 6.93], [-4.35, -0.01, 6.91], [-4.35, -0.0, 9.81], [-6.52, -6.52, 9.82], [-6.52, -6.52, 13.02], [-4.35, -0.0, 13.02], [-4.35, -0.0, 16.09], [-6.52, -6.52, 16.09], [-6.52, -6.52, 19.16], [-4.35, -0.0, 19.16], [-4.35, -0.0, 22.24], [-6.52, -6.52, 22.24], [-6.43, -6.42, 25.15], [-4.39, -0.04, 25.12], [-7.07, -7.93, 27.96], [-6.66, -5.28, 29.03], [-10.87, -6.52, 6.93], [-8.69, -0.01, 6.91], [-0.0, -0.0, 9.81], [-10.87, -6.52, 9.82], [-10.86, -6.52, 13.02], [0.0, 0.0, 13.02], [0.0, 0.0, 16.09], [-10.86, -6.52, 16.09], [-10.86, -6.52, 19.16], [0.0, 0.0, 19.16], [0.0, 0.0, 22.24], [-10.86, -6.52, 22.24], [-10.8, -6.44, 25.33], [-0.0, -0.0, 25.23], [-8.06, -0.01, 29.1], [-9.65, -7.1, 28.28], [-7.06, -0.25, 46.85], [-7.16, -1.88, 46.84], [-5.79, -1.18, 46.31], [-8.42, -0.95, 46.3], [-10.45, -8.34, 45.55], [-6.31, -2.6, 45.5], [-8.11, -2.51, 45.55], [-8.22, -7.6, 45.8], [-12.18, -8.35, 45.49], [-6.92, -8.02, 45.43], [-9.51, -7.16, 45.45], [-8.59, -1.03, 44.59], [-5.63, -1.13, 44.59], [-2.7, -0.22, 44.18], [-9.35, -6.29, 44.18], [-7.19, -1.96, 44.09], [-7.05, -0.2, 44.07], [-7.83, -5.48, 43.62], [-4.22, -1.01, 43.62], [-8.34, -4.06, 42.73], [-8.48, -6.91, 42.73], [-10.24, -6.79, 42.73], [-3.88, -7.56, 42.65], [-7.86, -8.36, 42.72], [-11.24, -8.05, 42.72], [-7.41, -2.79, 42.73], [-4.23, -1.01, 41.83], [-7.81, -5.49, 41.82], [-7.04, -0.21, 41.37], [-7.19, -1.96, 41.36], [-9.37, -6.31, 41.3], [-2.69, -0.21, 41.29], [-5.64, -1.14, 40.84], [-8.57, -1.01, 40.83], [-10.5, -8.41, 39.93], [-6.32, -2.57, 39.93], [-8.08, -2.45, 39.93], [-8.24, -7.54, 39.93], [-12.19, -8.35, 39.93], [-6.91, -8.05, 39.93], [-9.59, -7.13, 39.93], [-8.57, -1.01, 39.03], [-5.64, -1.14, 39.02], [-2.69, -0.21, 38.57], [-9.37, -6.31, 38.56], [-7.2, -1.96, 38.5], [-7.04, -0.21, 38.49], [-7.81, -5.49, 38.04], [-4.23, -1.01, 38.03], [-8.33, -4.07, 37.13], [-8.49, -6.91, 37.13], [-10.25, -6.8, 37.13], [-3.89, -7.54, 37.13], [-7.85, -8.35, 37.13], [-11.25, -8.05, 37.13], [-7.42, -2.78, 37.13], [-4.23, -1.01, 36.23], [-7.81, -5.49, 36.22], [-7.04, -0.21, 35.77], [-7.19, -1.96, 35.76], [-9.37, -6.31, 35.7], [-2.69, -0.21, 35.69], [-5.64, -1.14, 35.24], [-8.57, -1.01, 35.23], [-10.5, -8.42, 34.33], [-6.3, -2.57, 34.33], [-8.07, -2.45, 34.34], [-8.21, -7.59, 34.39], [-12.2, -8.37, 34.33], [-6.87, -8.05, 34.33], [-9.56, -7.14, 34.33], [-8.57, -1.02, 33.43], [-5.64, -1.15, 33.42], [-2.7, -0.21, 32.98], [-9.33, -6.32, 32.98], [-7.19, -1.98, 32.9], [-7.03, -0.23, 32.89], [-7.79, -5.49, 32.44], [-4.21, -1.02, 32.46], [-8.33, -4.06, 31.56], [-8.48, -6.93, 31.51], [-10.23, -6.82, 31.54], [-3.89, -7.61, 31.44], [-7.86, -8.37, 31.52], [-11.25, -7.97, 31.67], [-7.35, -2.92, 31.68], [-4.13, -1.0, 30.69], [-7.9, -5.51, 30.63], [-9.4, -6.28, 30.1], [-2.69, -0.24, 30.11], [-4.88, -4.6, 46.85], [-4.99, -6.22, 46.84], [-3.62, -5.53, 46.31], [-6.25, -5.3, 46.3], [-3.94, -4.0, 45.55], [-4.14, -6.94, 45.5], [-5.93, -6.86, 45.55], [-1.7, -3.26, 45.8], [-5.66, -4.0, 45.49], [-9.09, -3.67, 45.43], [-2.99, -2.81, 45.45], [-6.42, -5.37, 44.59], [-3.46, -5.48, 44.59], [-9.22, -4.56, 44.18], [-2.83, -1.95, 44.18], [-5.02, -6.31, 44.09], [-4.87, -4.55, 44.07], [-1.31, -1.14, 43.62], [-10.74, -5.36, 43.62], [-6.17, -8.41, 42.73], [-1.96, -2.57, 42.73], [-3.72, -2.45, 42.73], [-6.05, -3.22, 42.65], [-10.03, -4.02, 42.72], [-4.72, -3.7, 42.72], [-5.24, -7.13, 42.73], [-10.75, -5.35, 41.83], [-1.3, -1.14, 41.82], [-4.87, -4.56, 41.37], [-5.02, -6.31, 41.36], [-2.85, -1.96, 41.3], [-9.21, -4.56, 41.29], [-3.47, -5.49, 40.84], [-6.4, -5.35, 40.83], [-3.98, -4.07, 39.93], [-4.15, -6.91, 39.93], [-5.91, -6.8, 39.93], [-1.72, -3.2, 39.93], [-5.67, -4.01, 39.93], [-9.08, -3.71, 39.93], [-3.07, -2.78, 39.93], [-6.4, -5.35, 39.03], [-3.47, -5.49, 39.02], [-9.21, -4.56, 38.57], [-2.85, -1.96, 38.56], [-5.02, -6.31, 38.5], [-4.87, -4.56, 38.49], [-1.3, -1.14, 38.04], [-10.75, -5.35, 38.03], [-6.16, -8.41, 37.13], [-1.98, -2.57, 37.13], [-3.74, -2.45, 37.13], [-6.07, -3.2, 37.13], [-10.02, -4.01, 37.13], [-4.74, -3.71, 37.13], [-5.25, -7.13, 37.13], [-10.75, -5.35, 36.23], [-1.3, -1.14, 36.22], [-4.87, -4.56, 35.77], [-5.02, -6.31, 35.76], [-2.85, -1.96, 35.7], [-9.21, -4.56, 35.69], [-3.47, -5.49, 35.24], [-6.4, -5.35, 35.23], [-3.99, -4.06, 34.33], [-4.13, -6.91, 34.33], [-5.89, -6.79, 34.33], [-1.7, -3.23, 34.41], [-5.69, -4.02, 34.34], [-9.06, -3.71, 34.34], [-3.05, -2.78, 34.34], [-6.39, -5.35, 33.44], [-3.49, -5.47, 33.43], [-9.21, -4.57, 33.01], [-2.82, -1.96, 32.98], [-5.02, -6.28, 32.9], [-4.9, -4.52, 32.89], [-1.28, -1.14, 32.44], [-10.74, -5.38, 32.5], [-6.15, -8.39, 31.51], [-1.95, -2.58, 31.57], [-3.7, -2.47, 31.56], [-6.04, -2.94, 31.01], [-10.02, -4.02, 31.61], [-4.79, -3.62, 31.59], [-5.21, -7.17, 31.63], [-10.66, -5.32, 30.77], [-1.3, -1.19, 30.64], [-2.78, -1.97, 30.12], [-9.29, -4.53, 30.17]], "relaxed_positions_A": [[-6.52, -2.17, 6.93], [-8.69, -4.35, 6.91], [-8.69, -4.35, 9.81], [-6.52, -2.18, 9.82], [-6.52, -2.17, 13.02], [-8.69, -4.35, 13.02], [-8.69, -4.35, 16.09], [-6.52, -2.17, 16.09], [-6.52, -2.17, 19.16], [-8.69, -4.35, 19.16], [-8.69, -4.35, 22.24], [-6.52, -2.17, 22.24], [-6.47, -2.12, 25.19], [-8.76, -4.32, 25.34], [-8.96, -3.11, 28.24], [-5.68, -1.6, 29.5], [-2.18, -2.17, 6.93], [-4.35, -4.35, 6.91], [-4.35, -4.35, 9.81], [-2.18, -2.18, 9.82], [-2.17, -2.17, 13.02], [-4.35, -4.35, 13.02], [-4.35, -4.35, 16.09], [-2.17, -2.17, 16.09], [-2.17, -2.17, 19.16], [-4.35, -4.35, 19.16], [-4.35, -4.35, 22.24], [-2.17, -2.17, 22.24], [-2.19, -2.1, 25.16], [-4.37, -4.35, 25.22], [-4.18, -5.16, 30.03], [-3.03, -2.86, 28.3], [-6.52, -6.52, 6.93], [-4.35, -0.01, 6.91], [-4.35, -0.0, 9.81], [-6.52, -6.52, 9.82], [-6.52, -6.52, 13.02], [-4.35, 0.0, 13.02], [-4.35, 0.0, 16.09], [-6.52, -6.52, 16.09], [-6.52, -6.52, 19.16], [-4.35, 0.0, 19.16], [-4.35, 0.0, 22.24], [-6.52, -6.52, 22.24], [-6.43, -6.44, 25.15], [-4.43, -0.02, 25.13], [-7.03, -8.01, 27.95], [-6.62, -5.33, 28.95], [-10.87, -6.52, 6.93], [-8.69, -0.01, 6.91], [-0.0, -0.0, 9.81], [-10.87, -6.52, 9.82], [-10.86, -6.52, 13.02], [0.0, 0.0, 13.02], [0.0, 0.0, 16.09], [-10.86, -6.52, 16.09], [-10.86, -6.52, 19.16], [0.0, 0.0, 19.16], [0.0, 0.0, 22.24], [-10.86, -6.52, 22.24], [-10.84, -6.48, 25.27], [-0.02, 0.01, 25.21], [-8.01, -0.13, 29.23], [-9.65, -7.15, 28.3], [-7.04, -0.24, 46.87], [-7.14, -1.87, 46.86], [-5.77, -1.17, 46.33], [-8.4, -0.94, 46.32], [-10.43, -8.33, 45.57], [-6.29, -2.59, 45.52], [-8.09, -2.5, 45.57], [-8.2, -7.59, 45.82], [-12.16, -8.34, 45.5], [-6.9, -8.01, 45.45], [-9.49, -7.15, 45.47], [-8.57, -1.02, 44.6], [-5.61, -1.12, 44.6], [-2.68, -0.21, 44.2], [-9.33, -6.28, 44.2], [-7.17, -1.95, 44.11], [-7.03, -0.19, 44.09], [-7.81, -5.47, 43.64], [-4.2, -1.0, 43.64], [-8.32, -4.05, 42.74], [-8.46, -6.9, 42.75], [-10.22, -6.78, 42.75], [-3.86, -7.55, 42.67], [-7.84, -8.35, 42.74], [-11.22, -8.04, 42.74], [-7.39, -2.77, 42.75], [-4.21, -1.0, 41.84], [-7.8, -5.48, 41.83], [-7.02, -0.2, 41.38], [-7.17, -1.95, 41.38], [-9.35, -6.3, 41.32], [-2.67, -0.2, 41.31], [-5.62, -1.13, 40.86], [-8.56, -1.0, 40.85], [-10.48, -8.4, 39.95], [-6.3, -2.56, 39.95], [-8.06, -2.44, 39.95], [-8.22, -7.53, 39.94], [-12.17, -8.34, 39.95], [-6.89, -8.04, 39.95], [-9.57, -7.11, 39.95], [-8.55, -1.0, 39.05], [-5.62, -1.13, 39.04], [-2.68, -0.2, 38.59], [-9.35, -6.3, 38.58], [-7.18, -1.95, 38.52], [-7.02, -0.2, 38.51], [-7.8, -5.48, 38.06], [-4.21, -1.0, 38.05], [-8.31, -4.06, 37.15], [-8.47, -6.9, 37.15], [-10.23, -6.79, 37.15], [-3.87, -7.53, 37.15], [-7.83, -8.34, 37.15], [-11.23, -8.04, 37.15], [-7.4, -2.77, 37.15], [-4.21, -1.0, 36.25], [-7.8, -5.48, 36.24], [-7.02, -0.2, 35.79], [-7.17, -1.95, 35.78], [-9.35, -6.3, 35.72], [-2.67, -0.2, 35.71], [-5.62, -1.13, 35.26], [-8.56, -1.0, 35.25], [-10.49, -8.41, 34.34], [-6.28, -2.56, 34.35], [-8.06, -2.44, 34.35], [-8.21, -7.55, 34.36], [-12.2, -8.37, 34.35], [-6.87, -8.03, 34.35], [-9.56, -7.13, 34.35], [-8.55, -1.0, 33.46], [-5.61, -1.14, 33.44], [-2.66, -0.2, 32.99], [-9.32, -6.31, 32.97], [-7.16, -1.96, 32.91], [-7.0, -0.22, 32.89], [-7.76, -5.49, 32.44], [-4.19, -1.01, 32.47], [-8.3, -4.06, 31.54], [-8.46, -6.93, 31.51], [-10.23, -6.82, 31.53], [-3.87, -7.58, 31.47], [-7.83, -8.38, 31.54], [-11.23, -8.0, 31.63], [-7.32, -2.87, 31.65], [-4.11, -1.01, 30.69], [-7.86, -5.51, 30.6], [-9.36, -6.29, 30.09], [-2.65, -0.23, 30.13], [-4.87, -4.59, 46.87], [-4.97, -6.21, 46.86], [-3.6, -5.52, 46.33], [-6.23, -5.29, 46.32], [-3.92, -3.99, 45.57], [-4.12, -6.93, 45.52], [-5.91, -6.85, 45.57], [-1.68, -3.25, 45.82], [-5.64, -3.99, 45.5], [-9.07, -3.66, 45.45], [-2.98, -2.8, 45.47], [-6.4, -5.36, 44.6], [-3.44, -5.47, 44.6], [-9.2, -4.55, 44.2], [-2.81, -1.94, 44.2], [-5.0, -6.3, 44.11], [-4.85, -4.54, 44.09], [-1.29, -1.13, 43.64], [-10.72, -5.35, 43.64], [-6.15, -8.4, 42.74], [-1.94, -2.55, 42.75], [-3.7, -2.44, 42.75], [-6.03, -3.21, 42.67], [-10.02, -4.01, 42.74], [-4.7, -3.69, 42.74], [-5.22, -7.12, 42.75], [-10.73, -5.34, 41.84], [-1.28, -1.13, 41.83], [-4.85, -4.55, 41.38], [-5.0, -6.3, 41.38], [-2.83, -1.95, 41.32], [-9.19, -4.54, 41.31], [-3.45, -5.48, 40.86], [-6.38, -5.34, 40.85], [-3.96, -4.06, 39.95], [-4.13, -6.9, 39.95], [-5.89, -6.79, 39.95], [-1.7, -3.19, 39.94], [-5.65, -4.0, 39.95], [-9.06, -3.7, 39.95], [-3.06, -2.77, 39.95], [-6.38, -5.34, 39.05], [-3.45, -5.48, 39.04], [-9.19, -4.55, 38.59], [-2.83, -1.95, 38.58], [-5.0, -6.3, 38.52], [-4.85, -4.54, 38.51], [-1.28, -1.13, 38.06], [-10.73, -5.34, 38.05], [-6.14, -8.4, 37.15], [-1.96, -2.56, 37.15], [-3.72, -2.44, 37.15], [-6.05, -3.19, 37.15], [-10.0, -4.0, 37.15], [-4.72, -3.7, 37.15], [-5.23, -7.11, 37.15], [-10.73, -5.34, 36.25], [-1.28, -1.13, 36.24], [-4.85, -4.55, 35.79], [-5.0, -6.3, 35.78], [-2.83, -1.95, 35.72], [-9.19, -4.54, 35.71], [-3.45, -5.48, 35.26], [-6.38, -5.34, 35.25], [-3.98, -4.05, 34.35], [-4.11, -6.9, 34.35], [-5.87, -6.78, 34.35], [-1.7, -3.2, 34.36], [-5.68, -4.02, 34.36], [-9.04, -3.69, 34.35], [-3.05, -2.77, 34.36], [-6.38, -5.34, 33.45], [-3.46, -5.46, 33.45], [-9.17, -4.57, 33.01], [-2.8, -1.94, 33.0], [-5.0, -6.28, 32.92], [-4.89, -4.51, 32.91], [-1.26, -1.13, 32.48], [-10.72, -5.36, 32.5], [-6.1, -8.36, 31.52], [-1.92, -2.58, 31.59], [-3.69, -2.48, 31.57], [-6.0, -2.94, 30.98], [-9.99, -4.02, 31.62], [-4.78, -3.62, 31.6], [-5.19, -7.09, 31.59], [-10.63, -5.3, 30.75], [-1.26, -1.2, 30.7], [-2.73, -1.97, 30.13], [-9.24, -4.54, 30.14]], "largest_force_eV_per_A": 0.047}, "notes_on_the_results": {"warnings": ["Spin–orbit coupling may close or invert PbSe's gap, so its edges may be out by a few tenths of an eV.", "Alone, the slab of B₄C has states deep in its gap, as a face that isn't fully reconstructed does. Its bare levels, the dipole and the work may therefore be far from a real surface's, and so may the line-up where the crystals hardly bond.", "The joined cell has next to no gap in r²SCAN, so the offsets depend on how the states there are filled.", "The joined cell has rearranged, moving an atom of Pb in PbSe by 1.8 Å, and another search could end elsewhere.", "The crystals have begun to react or mix, and the values include that. These atoms have lost at least half of their shortest bonds to their own crystal, and are bonded to the other: 1 Pb of PbSe (from Se to B).", "Alone, the slab of B₄C has rearranged, moving an atom of B by 1.9 Å. Its bare levels are that slab's, and the work is measured against it.", "The joined cell is the search's own, and wasn't started again from the lower bare film, so it may not be the lowest. A lower one would have a higher work, and could have another line-up and dipole.", "The comparison with measurements had each search's own bare slabs and joined cell, so it doesn't test a work that is found this way.", "The comparison with measurements had no search of the whole zone, and took every spin–orbit shift from r²SCAN, so it doesn't test how the edges of PbSe are found here."]}, "run_times": ["structure search with the learned potential PET-MAD and D3 (244 atoms): 1,258 s on 16 vCPUs (AMD EPYC).", "r²SCAN+rVV10 potentials and edges of a bulk crystal in our DFT code, 2 runs (2 to 15 atoms): 4 to 5 s each on 16 vCPUs (AMD EPYC).", "HSE06 band edges of a bulk crystal in our DFT code, 2 runs (2 to 15 atoms): 6 s each on 16 vCPUs (AMD EPYC).", "r²SCAN+rVV10 relaxation of a slab in our DFT code, 5 runs (64 to 244 atoms): 38 to 1,616 s each on 16 vCPUs (AMD EPYC, Intel Xeon).", "r²SCAN+rVV10 single point of a slab in our DFT code, 5 runs (64 to 244 atoms): 40 to 806 s each on 16 vCPUs (AMD EPYC, Intel Xeon).", "r²SCAN+rVV10 relaxation of the film that starts from the table's slab in our DFT code (180 atoms): 172 s on 16 vCPUs (Intel Xeon).", "r²SCAN+rVV10 single point of the film that starts from the table's slab in our DFT code (180 atoms): 131 s on 16 vCPUs (Intel Xeon).", "HSE06 band edges of PbSe, at listed points and over the zone, in our DFT code (2 atoms): 9 s on 16 vCPUs (Intel Xeon).", "HSE06 band edges of PbSe over the zone, without and with spin–orbit coupling, each started from r²SCAN, in our DFT code (2 atoms): 41 s on 16 vCPUs (Intel Xeon).", "HSE06 band edges of B₄C, at listed points and over the zone, in our DFT code (15 atoms): 14 s on 16 vCPUs (AMD EPYC)."]}